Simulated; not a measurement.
{"material": "amorphous Mg₃₈Si₃₅Sc₂₇ oxide", "family": "silicate, aluminate and oxynitride glasses", "design": {"Al": 0, "Mg": 38, "Sr": 0, "La": 0, "Y": 0, "Sc": 27, "Ta": 0, "Ti": 0, "nitrogen": 0}, "nominal_atomic_percent": {"Mg": 15.29, "Si": 14.09, "Sc": 10.87, "O": 59.76}, "method": "One small cell of this glass, which a learned potential quenched from the melt. r²SCAN in the DFT code relaxed the atoms without spin, in a cell whose volume the potential had set, and HSE06 was run on the result. A gap lies between a cell's highest filled and lowest empty levels at Γ, so tail and defect states count. The formation energy is from the elements' crystals and O₂ and N₂ molecules, with no correction. The quench is many orders of magnitude faster than any real melt's, and the glass has no hydrogen or pores, so a deposited film may be denser or lighter. This composition may crystallise or unmix when it is really melted.", "check_against_measurements": "None of these values has been checked against measurements.", "atoms_in_the_cell": {"Mg": 12, "O": 46, "Sc": 8, "Si": 11}, "shows_crystalline_order": false, "formation_energy_ev_per_atom": -3.116, "r2scan_gap_ev": 3.632, "hse06_gap_ev": 4.867, "relaxation": {"converged": true, "steps": 6, "energy_change_ev": -0.105, "largest_force_left_ev_per_angstrom": 0.036}, "structure_from_the_learned_potential": {"cubic_cell_side_angstrom": 9.81, "positions_angstrom": {"Mg": [[0.5, 4.033, 9.121], [2.851, 4.554, 2.787], [6.52, 8.358, 6.825], [6.145, 2.892, 0.375], [6.092, 2.317, 3.588], [0.144, 9.374, 7.023], [7.176, 6.538, 3.969], [6.472, 2.606, 7.275], [8.977, 6.309, 7.293], [2.035, 4.315, 6.606], [0.972, 9.471, 0.514], [3.818, 0.351, 6.221]], "O": [[3.195, 0.726, 4.286], [9.214, 3.272, 3.524], [5.375, 6.103, 4.634], [1.139, 5.958, 2.879], [7.062, 1.747, 8.975], [4.867, 8.518, 1.294], [8.006, 6.101, 9.397], [3.113, 7.907, 4.132], [2.126, 9.319, 2.377], [9.526, 8.262, 1.531], [7.008, 6.435, 7.1], [9.687, 4.485, 7.328], [9.356, 3.966, 0.97], [1.783, 5.964, 5.417], [4.181, 2.876, 0.359], [5.288, 0.888, 2.477], [9.003, 6.026, 5.005], [9.222, 0.108, 8.953], [4.545, 3.706, 3.679], [7.371, 0.053, 1.175], [4.018, 4.599, 6.163], [8.283, 2.02, 6.371], [1.05, 3.09, 5.343], [1.845, 9.419, 5.97], [1.957, 2.834, 2.799], [3.86, 1.02, 8.173], [3.544, 5.684, 1.353], [6.058, 4.285, 8.657], [4.525, 8.319, 6.876], [7.604, 1.009, 3.98], [2.474, 8.135, 9.611], [0.55, 0.819, 3.859], [6.542, 3.744, 5.391], [5.261, 6.606, 9.129], [2.855, 6.135, 7.877], [8.157, 9.172, 6.02], [2.176, 1.25, 0.397], [6.881, 8.355, 3.153], [1.07, 5.876, 9.684], [8.029, 5.503, 2.557], [5.941, 0.919, 6.083], [2.347, 3.374, 8.486], [0.505, 8.158, 4.218], [6.586, 9.03, 8.667], [0.543, 7.591, 7.767], [7.008, 3.152, 2.053]], "Sc": [[3.929, 4.964, 9.36], [9.347, 6.331, 1.173], [3.125, 7.556, 2.045], [3.235, 1.252, 2.332], [3.665, 6.803, 5.814], [4.566, 8.558, 8.944], [8.873, 3.833, 5.65], [8.841, 9.291, 3.111]], "Si": [[0.673, 6.509, 4.362], [2.003, 9.29, 4.284], [5.126, 4.508, 4.983], [7.51, 0.811, 5.581], [6.074, 9.316, 2.081], [1.717, 6.979, 8.682], [8.385, 3.937, 2.23], [7.648, 0.276, 9.337], [0.832, 2.43, 3.891], [6.621, 5.862, 8.597], [3.113, 2.065, 9.17]]}}, "structure_relaxed_by_dft": {"cubic_cell_side_angstrom": 9.81, "positions_angstrom": {"Mg": [[0.491, 4.019, 9.119], [2.832, 4.538, 2.758], [6.508, 8.414, 6.813], [6.182, 2.954, 0.351], [6.112, 2.309, 3.583], [0.161, 9.383, 7.048], [7.137, 6.497, 3.934], [6.475, 2.616, 7.272], [8.989, 6.343, 7.204], [2.031, 4.319, 6.612], [0.986, 9.467, 0.545], [3.807, 0.35, 6.228]], "O": [[3.173, 0.731, 4.309], [9.207, 3.259, 3.524], [5.337, 6.069, 4.628], [1.19, 5.966, 2.878], [7.065, 1.764, 8.975], [4.864, 8.522, 1.286], [7.988, 6.151, 9.384], [3.141, 7.905, 4.146], [2.134, 9.302, 2.412], [9.514, 8.272, 1.564], [7.014, 6.487, 7.075], [9.713, 4.516, 7.31], [9.336, 3.947, 0.946], [1.785, 5.964, 5.423], [4.214, 2.914, 0.295], [5.274, 0.86, 2.532], [9.018, 6.017, 4.986], [9.21, 0.115, 8.977], [4.515, 3.67, 3.684], [7.347, 0.058, 1.179], [4.015, 4.565, 6.178], [8.291, 2.033, 6.394], [1.051, 3.078, 5.335], [1.844, 9.414, 5.987], [1.945, 2.819, 2.786], [3.849, 1.0, 8.171], [3.567, 5.669, 1.342], [6.084, 4.327, 8.616], [4.517, 8.328, 6.879], [7.614, 1.009, 3.998], [2.458, 8.125, 9.614], [0.54, 0.817, 3.855], [6.526, 3.725, 5.368], [5.234, 6.622, 9.074], [2.827, 6.124, 7.886], [8.18, 9.197, 6.031], [2.224, 1.227, 0.42], [6.878, 8.342, 3.154], [1.047, 5.868, 9.697], [8.044, 5.485, 2.541], [5.967, 0.912, 6.1], [2.319, 3.336, 8.478], [0.531, 8.148, 4.227], [6.563, 9.055, 8.663], [0.535, 7.598, 7.785], [7.006, 3.142, 2.056]], "Sc": [[3.947, 4.989, 9.342], [9.312, 6.342, 1.139], [3.155, 7.546, 2.088], [3.245, 1.232, 2.379], [3.653, 6.792, 5.835], [4.551, 8.603, 8.931], [8.914, 3.809, 5.662], [8.854, 9.27, 3.165]], "Si": [[0.689, 6.495, 4.351], [1.999, 9.282, 4.297], [5.102, 4.474, 4.978], [7.527, 0.829, 5.594], [6.069, 9.313, 2.088], [1.698, 6.969, 8.702], [8.393, 3.917, 2.224], [7.631, 0.289, 9.35], [0.825, 2.424, 3.874], [6.621, 5.914, 8.564], [3.128, 2.059, 9.175]]}}, "run_times": ["a learned potential's quench at 7 K/ps in LAMMPS, 4 melts to a run, 4 runs (398 to 400 atoms): 3,752 to 4,596 s each on 4 vCPUs (AMD EPYC).", "a learned potential's quench of 6 small cells in LAMMPS (77 atoms): 221 s on 4 vCPUs (AMD EPYC).", "r²SCAN relaxation, 6 runs (77 to 82 atoms): 38 to 66 s each on 16 vCPUs (Intel Xeon).", "r²SCAN single point, 6 runs (77 to 82 atoms): 7 to 13 s each on 16 vCPUs (Intel Xeon).", "HSE06 single point, 6 runs (77 to 82 atoms): 18 to 30 s each on 16 vCPUs (Intel Xeon)."]}